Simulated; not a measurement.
{"reaction": "Hf(N(CH3)2)3Cp + H → Hf(CH3NCH2)(N(CH3)2)2Cp + H2", "what": "Abstraction in the gas: H takes H from C.", "abbreviations": {"Cp": "cyclopentadienyl, C5H5"}, "about": "One reaction of two uncharged molecules in the gas. The first is a precursor for atomic layer or chemical vapour deposition, a fragment of one or the product of its earlier exchanges, and the other a co-reactant, etchant, by-product or radical that it may meet. Such reactions run where doses overlap, and are only analogues of those on a surface. The reaction was listed by rule, so the same pair may react faster in another way, and its molecules may never have been made. Each is taken as a monomer, though some, such as BH3 and many of Al's, dimerise. Formulas show which atoms are joined, and no multiple bonds.", "method": {"program": "PySCF 2.15.1, in Gaussian basis sets with density fitting. Elements beyond Kr have scalar-relativistic core potentials, and lighter ones no relativity.", "search": "The learned potential OrbMol-v2 searched each molecule's shapes, conformers and spins. It sought the path from random guesses with the bonds half made, and by drawing the free molecules together, and followed each saddle down on both sides. Isomers of one complex are taken to interconvert freely.", "structures": "The lowest few forms of each molecule and the lowest path's saddles were relaxed in ωB97X-D3(BJ), in def2-TZVP with def2-SVP on C and H. So were that path's intermediates, and the reactants' complex and the deepest one where the potential binds them by over 34 kJ/mol, in one whole spin. That functional also gave the harmonic vibrations (by finite differences), the dipoles, the Mayer bond orders and the Hirshfeld charges, whose free atoms are spherical, spin-restricted Hartree–Fock ones.", "energies": "Single points on those structures in def2-TZVPD, with no counterpoise correction. ωB97M-V is the main method, and each molecule has the spin that is lowest in it. Open shells are unrestricted, and so is a singlet saddle, pair's complex or molecule with a partly filled d shell, where ωB97X-D3(BJ) finds that lower. Those states were tested for stability only in that functional, from which the others start. The d⁰ molecules of Cr, Ru and Os were tested too, unless a doubt says otherwise, but are taken as open shells only where all four functionals prefer that by 8 kJ/mol or more, since exact exchange favours it. Other singlet molecules are restricted and untested. r²SCAN has no exact exchange, and usually puts barriers too low. Spin–orbit coupling is left out, but for the levels of free O, OH and halogen atoms, which are from separate first-order PBE0 runs in our DFT code.", "thermal_terms": "Ideal gases at 1 bar, of rigid rotors with unscaled harmonic vibrations, each in one conformer. The entropy of modes under about 100 cm⁻¹ is damped by Grimme's formula. All the methods share these terms.", "rates": "Transition-state theory from the free reactants over each saddle, with Eckart's tunnelling. That is in series with their meeting, as hard spheres 5 Å across, and with the products' parting, by detailed balance with such a meeting (or for a single product, with its falling apart at kT/h). They're forward rates, in the limit of high pressure, with any complex in a steady state. An error of 10 kJ/mol changes one eightfold at 300 °C. The shared entropies' error can be tenfold too, and isn't in the spread."}, "known_errors": ["Against measurements on small molecules, ωB97M-V missed three of our five marks. Its reaction enthalpies are off by 7 kJ/mol on average (8%) in 27 cases with no transition metal, which passed, and by 20 (24%) in 14 with one, which missed. Its 16 rates of abstraction are off threefold on average, which passed. Its 12 other rates are off twentyfold, and their changes between like cases by 106%, which missed. The worst are its only two of transition metals: Ti(NMe2)4 with NH3 is ten million times too slow, for no known reason, and Fe(CO)4 with H2, which changes spin, 20,000 times too fast. Its 20 activation energies are off by 7 kJ/mol (42%), which missed. In that order CCSD(T), which lacks that Ti case, is off by 6%, 16%, elevenfold, eightfold and 21%. Four more cases have no calculated rate. Nearly all the rates are of silanes and germanes, and none is of Mo, W, Ru, Rh or Ir, nor of an exchange between centres, a silylation, an addition to an oxo or a transfer of O.", "In 47 random cases with a rate, most of them small, a separate search from other random starts gave one over ten times higher in 1 (2%), by 300,000 times, and over ten times lower in 2.", "DFT refines only the potential's lowest saddle for a stage, unless that fails. "], "molecules": {"Hf(N(CH3)2)3Cp": {"spin": "singlet", "reacting_bonds": ["C–H 1.11 Å, order 0.95"], "charges_e": ["Hf +0.63", "C -0.07"], "dipole_D": 0.23, "symmetry_number": 1}, "H": {"spin": "doublet", "dipole_D": 0.0, "symmetry_number": 1}, "Hf(CH3NCH2)(N(CH3)2)2Cp": {"spin": "doublet", "charges_e": ["Hf +0.60"], "dipole_D": 0.84, "symmetry_number": 1}, "H2": {"spin": "singlet", "reacting_bonds": ["H–H 0.76 Å, order 1.00"], "dipole_D": 0.0, "symmetry_number": 2}}, "reaction_enthalpy_at_298_K_kJ_mol": {"ωB97M-V": -64.9, "PW6B95-D3(BJ)": -72.3, "PBE0-D3(BJ)": -59.3, "r²SCAN-D4": -77.2, "range": "17.9 kJ/mol, 26% of their mean size", "signs": "agree"}, "of_which_zero_point_kJ_mol": -6.7, "reaction_entropy_at_298_K_J_mol_K": 9.9, "ωB97M-V_reaction_free_energy_at_1_bar_kJ_mol": {"100 °C": -69.0, "200 °C": -70.9, "300 °C": -72.9, "400 °C": -75.1}, "paths": [{"whole_spin": "doublet", "tries": 224, "path": "The lowest found. A lower one may exist.", "stages": [{"saddle_between": "the reactants' complex and the products' complex, by descents on the potential, whose saddle is like this one", "imaginary_mode_cm-1": "792i", "enthalpy_over_the_free_reactants_at_298_K_kJ_mol": {"ωB97M-V": 6.9, "PW6B95-D3(BJ)": -5.5, "PBE0-D3(BJ)": -8.0, "r²SCAN-D4": -24.5, "range": "31.4 kJ/mol, 280% of their mean size", "signs": "differ"}, "of_which_zero_point_kJ_mol": -4.6, "entropy_at_298_K_J_mol_K": -97.9, "parting": ["C–H 1.22 Å, order 0.69"], "forming": ["H–H 1.16 Å, order 0.25"], "charge_on_the_first_reactants_atoms_e": 0.08, "spin_on_them": 0.43, "structure_Å": "Hf 0.00 0.00 0.00; C 2.32 -1.59 0.58; H 2.29 -2.54 1.15; H 1.93 -1.82 -0.43; H 3.39 -1.31 0.46; N 1.55 -0.54 1.22; C 2.06 -0.23 2.53; H 1.47 0.57 3.01; H 3.11 0.11 2.49; H 2.03 -1.12 3.20; C 2.27 0.92 -1.97; H 2.88 0.58 -1.12; H 2.63 0.39 -2.88; H 2.48 2.00 -2.12; N 0.86 0.67 -1.73; C 0.03 1.15 -2.82; H 0.28 0.64 -3.77; H -1.03 0.94 -2.62; H 0.14 2.24 -2.99; C -1.38 -2.70 0.45; H -1.09 -3.75 0.27; H -2.49 -2.67 0.50; H -0.99 -2.42 1.45; N -0.85 -1.82 -0.57; C -1.30 -2.14 -1.87; H -2.46 -1.81 -2.02; H -1.30 -3.22 -2.09; H -0.75 -1.59 -2.65; C -2.09 1.38 0.06; H -2.73 1.35 -0.82; C -1.02 2.29 0.29; H -0.69 3.07 -0.39; C -0.44 1.96 1.54; H 0.41 2.46 2.00; C -1.16 0.87 2.09; H -0.96 0.38 3.04; C -2.18 0.51 1.18; H -2.90 -0.30 1.29; H -3.54 -1.39 -2.08"}], "lowest_complexes_found": [{"what": "the reactants' complex", "enthalpy_over_the_free_reactants_at_298_K_kJ_mol": {"ωB97M-V": -33.3, "PW6B95-D3(BJ)": -42.6, "PBE0-D3(BJ)": -37.4, "r²SCAN-D4": -55.6, "range": "22.3 kJ/mol, 53% of their mean size", "signs": "agree"}, "entropy_at_298_K_J_mol_K": -112.5, "parting": ["C–H 1.10 Å, order 0.93"], "forming": ["H–H 2.66 Å, order 0.00"], "other_bonds_between_the_two": ["Hf–H 1.99 Å, order 0.70", "N–H 1.96 Å, order 0.14"], "charge_on_the_first_reactants_atoms_e": 0.11, "spin_on_them": 0.76}]}], "rates": {"°C": [100, 200, 300, 400], "log10_rate_constant_cm3_per_molecule_and_s": {"ωB97M-V": [-12.3, -12.0, -11.7, -11.5], "PW6B95-D3(BJ)": [-10.7, -10.7, -10.7, -10.6], "PBE0-D3(BJ)": [-10.4, -10.5, -10.5, -10.4], "r²SCAN-D4": [-8.8, -8.9, -9.1, -9.3], "range": [3.5, 3.1, 2.6, 2.2]}, "ωB97M-V_log10_chance_per_collision": [-3.7, -3.4, -3.2, -3.0], "ωB97M-V_limited_at_300_°C_by": "a saddle", "ωB97M-V_tunnelling_factor_at_the_highest_saddle": [1.5, 1.3, 1.2, 1.1]}, "run_times": ["search over shapes, conformers and spins, with the learned potential OrbMol-v2, 2 runs (37 to 38 atoms): 230 to 502 s each on 16 vCPUs (AMD EPYC).", "ωB97X-D3(BJ) relaxations and vibrations, and single points in four functionals, in PySCF, 2 runs (37 to 38 atoms): 7,710 to 13,772 s each on 16 vCPUs (AMD EPYC).", "ωB97X-D3(BJ) relaxations and vibrations, and single points in four functionals, in PySCF, 2 runs (1 to 2 atoms): 3 to 8 s each on 4 vCPUs (AMD EPYC).", "search over shapes, conformers and spins, with the learned potential OrbMol-v2 (2 atoms): 12 s on 4 vCPUs (Intel Xeon).", "search for a reaction's path, with the learned potential OrbMol-v2, 2 runs (39 atoms): 2,306 to 2,578 s each on 16 vCPUs (AMD EPYC).", "ωB97X-D3(BJ) saddle search and vibrations, and single points in four functionals, in PySCF (39 atoms): 10,141 s on 16 vCPUs (AMD EPYC).", "ωB97X-D3(BJ) relaxation of a complex, its vibrations, and single points in four functionals, in PySCF (39 atoms): 11,437 s on 16 vCPUs (AMD EPYC)."]}